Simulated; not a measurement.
{"formula": "KAg(NO3)4", "space_group": "P2_1/c", "property": "orbital make-up of the electronic states", "method": {"name": "r²SCAN, with Löwdin's projections of the states", "program": "our DFT code", "known_error": "In our tests on 61 crystals, our DFT code and VASP agreed within 0.05 eV on a centre and 1 point on a share nine times in ten, but another choice of orbitals often changes a share by 10 to 60% of itself, and typically moves a centre by 0.1 eV, or by 0.3 for an early metal's d and 0.7 for a metal's p."}, "notes": ["Our DFT code projects the states on free atoms' orbitals, made orthogonal by Löwdin's method, and our own script averages over energy, so counts and shares are approximate.", "A shell's centre is the mean energy of the middle 80% of its filled states, over all its element's atoms, and its marks are the means around their 10% and 90% points. Its count includes its share of the bonds, so a formally empty shell has one too.", "What a shell has below the lowest energy that is counted, as in the 2s bands of N, O and F, is left out, so its count can be short.", "Energies are from the valence-band top, and states are counted down to −12 eV, or −17 for K 3p. A shell may have gaps between its marks, so its centre is a mean and needn't be a level. Weight in a distant band can pull a mark far out, and the centre too.", "The shares of the highest filled and the lowest empty state are means over any states that are degenerate with them. Those within 0.3 eV can differ, since a flatter band nearby can outweigh that state.", "The rest of the states lies in shells that aren't named, such as most elements' outer s, or in no orbital, as between the atoms. Most metals' empty p shells aren't projected on, so their neighbours' counts and shares take in part of that weight.", "The remaining notes are on the crystal's structure and ground state.", "In our tests on oxides and fluorides of Cu or Ag that is beyond divalent, the gap in r²SCAN was typically 45 to 65% narrower than HSE06's, which may itself be too wide."], "values": {"filled_shells": {"K 3p": {"electrons_per_atom": 6.0, "centre_eV": -10.85, "lower_mark_eV": -10.9, "upper_mark_eV": -10.5}, "Ag 4d": {"electrons_per_atom": 9.2, "centre_eV": -3.53, "lower_mark_eV": -5.8, "upper_mark_eV": -1.7}, "N 2p": {"electrons_per_atom": 1.8, "centre_eV": -7.61, "lower_mark_eV": -8.3, "upper_mark_eV": -6.8}, "O 2p": {"electrons_per_atom": 4.4, "centre_eV": -3.12, "lower_mark_eV": -8.2, "upper_mark_eV": -0.5}}, "shares_within_0.3_eV_of_the_valence_band_top_percent": {"O 2p": 94, "Ag 4d": 5, "the rest": 1}, "shares_within_0.3_eV_of_the_conduction_band_bottom_percent": {"O 2p": 65, "Ag 4d": 32, "the rest": 3}, "shares_of_the_highest_filled_state_percent": {"O 2p": 89, "Ag 4d": 10, "the rest": 2}, "shares_of_the_lowest_empty_state_percent": {"O 2p": 65, "Ag 4d": 32, "the rest": 3}}, "structure": {"cell": {"a": 8.431, "b": 7.098, "c": 10.017, "beta": 120.19}, "sites": [["K", "2a", 0, 0, 0], ["Ag", "2d", 0.5, 0, 0.5], ["N", "4e", 0.1999, 0.2468, 0.3368], ["N", "4e", 0.3342, 0.6117, 0.1729], ["O", "4e", 0.0672, 0.1839, 0.7251], ["O", "4e", 0.2389, 0.7107, 0.2045], ["O", "4e", 0.2616, 0.2067, 0.9716], ["O", "4e", 0.2807, 0.1083, 0.3057], ["O", "4e", 0.3275, 0.6567, 0.0417], ["O", "4e", 0.4294, 0.0195, 0.7489]], "relaxed_in": "r²SCAN", "starting_structure": "a guess, made by putting other elements into another crystal's structure, and relaxing or resizing it with learned potentials"}, "ground_state": {"method": "r²SCAN", "program": "our DFT code", "energy_above_hull_meV_per_atom": 0, "magnetic_order": "none"}, "notes_on_the_results": {"notes": ["The highest energy at which K 3p holds most of the states is −10.79 eV, and the next band begins 0.30 eV above that."]}, "run_times": {"this_property": ["Our DFT code, r²SCAN single point with density of states (36 atoms, 48 k-points, 392-point k-mesh for the density of states): 2.4 min on 16 vCPUs (Intel Xeon)."]}}